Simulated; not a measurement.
{"material": "I-42d AgGaTe₂(110) on F-43m SiC(110)", "family": "junctions of semiconductors and insulators", "design": {"substrate": "SiC", "film": "AgGaTe2", "fit": 1}, "method": "One abrupt interface between two stoichiometric slabs in vacuum, at 0 K, with the film strained to the substrate. Indices are on the axes of each space group's standard setting. Each crystal was relaxed beforehand in r²SCAN+rVV10 in VASP. The learned potential PET-MAD ranked its faces and endings, and with D3 chose the arrangement, and but for magnetic metals and some other magnets set the film's thinning and inner displacements and each slab's far face, which DFT holds as they are. r²SCAN+rVV10 in our DFT code (PAW, 480 eV, dipole correction) relaxed up to 6 Å on each side of the interface, and the same atoms of each slab alone, for up to three pairs of endings. The values are those of the pair with the highest work of separation less the cost of its two cuts, which is the potential's less what the bare slabs gain in DFT. Band edges are those of the unstrained bulk crystals in HSE06, plus any spin–orbit shift from r²SCAN in VASP, lined up by the atoms' potentials in each slab's middle, and followed to the interface along any field there.", "check_against_measurements": {"summary": "The valence offsets were compared with published measurements on 103 pairs, whatever face was measured, and the conduction offsets on 40, many of them derived from measured gaps. They were 0.91 and 0.93 eV off (root mean square). Half of the valence offsets were within 0.38 eV, but 19 missed by over 1 eV, and the worst by 3.9 eV. Sorted afterwards, those with a face that is said to be made neutral by a partly filled plane, or with a warning of a field, did no better than predicting no change, and those with a gap of over 6 eV were about 1.2 eV off. The work and the dipole are unchecked. About a fifth of the library was added after this comparison: most of its magnets, ordered alloys and semimetals, every crystal of over 24 atoms, and those with Pr, Nd or a noble gas.", "properties": {"valence offset": {"bar": "missed, with a mean error in a change of 0.92 eV, against a bar of 0.35 and 1.76 for predicting no change", "least_change_taken_as_resolved": "0.95 eV"}, "conduction offset": {"bar": "missed, with a mean error in a change of 0.70 eV, against a bar of 0.35 and 1.42 for predicting no change", "least_change_taken_as_resolved": "0.95 eV"}}}, "known_limit": "Our DFT code often warns that a k-mesh, which is shifted off Γ, lacks the crystal's symmetry. For 107 bulk crystals with that warning, the HSE06 gaps were within 0.1 eV of VASP's. Its effect on the slabs is untested.", "warnings": ["Nothing tests how far the two crystals would react in time, or whether this interface could be grown. Other faces, endings or oxygen contents can give very different values."], "caution": "Some of these results are doubtful; see the notes after them.", "substrate": {"formula": "SiC", "space_group": "F-43m", "lattice_lengths_A": [4.35, 4.35, 4.35], "face": "(110)", "cells_in_the_ending": 1, "outer_planes_before_relaxing": "SiC, SiC at 1.5 Å", "on_the_relaxed_bare_face": "each element's outermost atom lies at a depth of 0.0 Å for C and 0.2 Å for Si", "hse06_gap_eV": 2.22, "r2scan_rvv10_gap_without_spin_orbit_coupling_eV": 1.68, "spin_orbit_coupling_included": false, "bare_ionisation_energy_eV": 6.72, "bare_electron_affinity_eV": 4.49}, "film": {"formula": "AgGaTe2", "space_group": "I-42d", "lattice_lengths_A": [6.32, 6.32, 12.068], "face": "(110)", "cells_in_the_ending": 1, "outer_planes_before_relaxing": "AgGaTe₂, AgGaTe₂ at 2.3 Å", "on_the_relaxed_bare_face": "each element's outermost atom lies at a depth of 0.0 Å for Te, 1.2 Å for Ga and 1.3 Å for Ag", "note": "The lattice lengths are the unstrained crystal's, and the bare levels the strained film's.", "hse06_gap_eV": 1.06, "r2scan_rvv10_gap_without_spin_orbit_coupling_eV": 0.77, "spin_orbit_coupling_included": true, "bare_ionisation_energy_eV": 5.19, "bare_electron_affinity_eV": 4.13}, "fit": "1 cell of AgGaTe₂(110) on 4 of SiC(110), with [1-11] along [1-1-1], in 53.5 Å² and 136 atoms; the film is strained by +2.0% and −2.6% in the plane and +0.0% along its normal", "values": {"valence_offset_eV": 1.08, "conduction_offset_eV": -0.09, "work_of_separation_J_per_m2": 1.19, "shortest_distance_across_A": 2.02, "interface_dipole_eV": -0.45, "alignment": "between types I and II, as the two conduction edges are nearly level"}, "standard_errors": {}, "definitions": {"valence_offset_eV": "The film's valence edge less the substrate's.", "conduction_offset_eV": "The film's conduction edge less the substrate's.", "work_of_separation_J_per_m2": "The energy to part the interface into two relaxed slabs, with the film still strained.", "shortest_distance_across_A": "The shortest distance between an atom of the substrate and one of the film.", "interface_dipole_eV": "How far joining raises the film's levels against the substrate's, from where a common vacuum level puts them."}, "search": ["the learned potential PET-MAD, with D3's dispersion, relaxed 32 placings, and has a work of separation of 1.23 J/m² for this one", "SiC ends, before relaxing and in one cell of its face, in SiC, SiC at 1.5 Å", "AgGaTe₂ ends, before relaxing and in one cell of its face, in AgGaTe₂, AgGaTe₂ at 2.3 Å"], "other_endings": [], "bonding": "shortest distance across 2.02 Å (Ga–C, the film's atom first); contacts within 1.17 times their covalent radii and 0.7 Å of both atoms' shortest: Ga–C 1.9 per nm² at 2.02 Å, Ag–C 1.9 per nm² at 2.22 Å, Te–Si 3.7 per nm² at 2.55–2.63 Å, Ag–Si 1.9 per nm² at 2.86 Å", "structure": {"cell_A": [[6.152, 4.35, 0.0], [-6.152, 4.35, 0.0], [0.0, 0.0, 53.76]], "symbols": "Si C Si C Si C Si C Si C Si C Si C Si C Si C Si C Si C Si C Si C Si C Si C Si C Si C Si C Si C Si C Si C Si C Si C Si C Si C Si C Si C Si C Si C Si C Si C Si C Si C Si C Si C Si C Si C Si C Si C Si C Si C Si C Si C Si C Si C Si C Si C Si C Te Ag Ga Te Te Ag Ga Te Te Ag Ga Te Te Ag Ga Te Te Ag Ga Te Te Ag Ga Te Te Ag Ga Te Te Ag Ga Te Te Ag Ga Te Te Ag Ga Te", "substrate_atoms": 96, "positions_from_the_learned_potential_A": [[-1.54, 6.3, 7.29], [-3.08, 5.48, 7.05], [-3.08, 4.35, 8.52], [4.61, 3.29, 8.56], [-1.54, 6.52, 10.13], [-3.08, 5.43, 10.1], [-3.08, 4.35, 11.64], [4.61, 3.27, 11.64], [-1.54, 6.53, 13.18], [-3.08, 5.44, 13.18], [-3.08, 4.35, 14.72], [4.61, 3.26, 14.72], [-1.54, 6.53, 16.26], [-3.08, 5.44, 16.26], [-3.08, 4.35, 17.79], [-1.54, 7.61, 17.79], [-1.53, 6.53, 19.33], [-3.08, 5.44, 19.32], [-3.08, 4.35, 20.84], [-1.54, 7.61, 20.89], [-1.52, 6.51, 22.43], [-3.07, 5.47, 22.4], [-3.09, 4.12, 23.65], [4.6, 3.31, 23.95], [1.53, 1.95, 7.29], [-0.0, 1.13, 7.05], [-0.0, 0.0, 8.52], [1.54, 3.29, 8.56], [1.54, 2.17, 10.13], [-0.0, 1.08, 10.1], [-0.0, 0.0, 11.64], [1.54, 3.27, 11.64], [1.54, 2.18, 13.18], [-0.0, 1.09, 13.18], [-6.15, 4.35, 14.72], [1.54, 3.26, 14.72], [1.54, 2.18, 16.26], [0.0, 1.09, 16.26], [-0.0, 8.7, 17.79], [1.54, 3.26, 17.79], [1.53, 2.18, 19.33], [-0.0, 1.09, 19.34], [-6.15, 4.35, 20.87], [1.54, 3.26, 20.86], [1.54, 2.18, 22.43], [-0.0, 1.1, 22.42], [0.05, 8.64, 23.88], [1.54, 3.27, 23.89], [1.53, 6.3, 7.29], [-0.0, 5.48, 7.05], [-0.0, 4.35, 8.52], [-4.62, 3.29, 8.56], [1.54, 6.52, 10.13], [-0.0, 5.43, 10.1], [-0.0, 4.35, 11.64], [-4.62, 3.27, 11.64], [1.54, 6.53, 13.18], [-0.0, 5.44, 13.18], [0.0, 4.35, 14.72], [1.54, 7.61, 14.72], [1.54, 6.53, 16.26], [0.0, 5.44, 16.26], [-0.0, 4.35, 17.79], [1.54, 7.61, 17.79], [1.54, 6.53, 19.33], [0.0, 5.44, 19.34], [0.0, 4.35, 20.87], [1.54, 7.61, 20.86], [1.52, 6.53, 22.43], [0.0, 5.45, 22.43], [0.03, 4.25, 23.91], [-4.62, 3.3, 23.87], [-1.54, 1.95, 7.29], [3.07, 5.48, 7.05], [3.08, 4.35, 8.52], [-1.54, 3.29, 8.56], [-1.54, 2.17, 10.13], [3.07, 5.43, 10.1], [3.08, 4.35, 11.64], [-1.54, 3.27, 11.64], [-1.54, 2.18, 13.18], [3.08, 5.44, 13.18], [3.08, 4.35, 14.72], [-1.54, 3.26, 14.72], [-1.54, 2.18, 16.26], [3.08, 5.44, 16.26], [3.08, 4.35, 17.79], [-1.54, 3.26, 17.79], [-1.53, 2.18, 19.33], [3.08, 5.44, 19.32], [3.07, 4.34, 20.83], [-1.54, 3.26, 20.86], [-1.53, 2.17, 22.42], [3.08, 5.47, 22.39], [3.02, 4.14, 23.64], [-1.53, 3.29, 23.87], [-3.12, 3.18, 46.71], [1.92, 5.42, 45.44], [-4.21, 5.1, 45.52], [3.16, 2.98, 46.07], [-0.14, 0.94, 43.97], [-2.07, 3.09, 44.16], [-1.58, 7.44, 43.87], [-0.19, 5.22, 43.75], [2.98, 3.11, 41.75], [-4.76, 5.22, 41.67], [1.42, 5.21, 41.67], [-3.18, 2.97, 41.59], [-0.09, 5.15, 39.51], [-1.68, 7.39, 39.43], [-1.65, 3.04, 39.44], [-0.1, 0.93, 39.35], [-3.17, 3.11, 37.28], [1.4, 5.22, 37.2], [-4.73, 5.21, 37.2], [2.98, 2.97, 37.12], [-0.09, 0.8, 35.04], [-1.68, 3.04, 34.96], [-1.65, 7.39, 34.97], [-0.1, 5.28, 34.88], [2.98, 3.11, 32.81], [-4.76, 5.22, 32.73], [1.42, 5.21, 32.73], [-3.18, 2.97, 32.65], [-0.19, 5.22, 30.66], [4.35, 3.14, 30.38], [-1.63, 3.05, 30.51], [-0.07, 0.94, 30.39], [-3.2, 3.02, 28.39], [1.59, 5.02, 28.65], [-4.66, 5.16, 28.27], [3.04, 2.86, 27.97], [-0.28, 0.83, 26.3], [-2.01, 3.06, 26.01], [-1.47, 7.15, 25.9], [0.08, 5.2, 26.26]], "relaxed_positions_A": [[-1.54, 6.3, 7.29], [-3.08, 5.48, 7.05], [-3.08, 4.35, 8.52], [4.61, 3.29, 8.56], [-1.54, 6.52, 10.13], [-3.08, 5.43, 10.1], [-3.08, 4.35, 11.64], [4.61, 3.27, 11.64], [-1.54, 6.53, 13.18], [-3.08, 5.44, 13.18], [-3.08, 4.35, 14.72], [4.61, 3.26, 14.72], [-1.54, 6.53, 16.26], [-3.08, 5.44, 16.26], [-3.08, 4.35, 17.79], [-1.54, 7.61, 17.79], [-1.54, 6.53, 19.34], [-3.08, 5.45, 19.33], [-3.08, 4.34, 20.85], [-1.54, 7.62, 20.89], [-1.53, 6.52, 22.44], [-3.08, 5.47, 22.41], [-3.1, 4.14, 23.7], [4.6, 3.32, 23.97], [1.53, 1.95, 7.29], [-0.0, 1.13, 7.05], [-0.0, 0.0, 8.52], [1.54, 3.29, 8.56], [1.54, 2.17, 10.13], [-0.0, 1.08, 10.1], [-0.0, 0.0, 11.64], [1.54, 3.27, 11.64], [1.54, 2.18, 13.18], [0.0, 1.09, 13.18], [-6.15, 4.35, 14.72], [1.54, 3.26, 14.72], [1.54, 2.18, 16.26], [0.0, 1.09, 16.26], [0.0, 8.7, 17.79], [1.54, 3.26, 17.79], [1.53, 2.18, 19.33], [-0.0, 1.09, 19.34], [-6.15, 4.35, 20.88], [1.53, 3.26, 20.87], [1.54, 2.18, 22.45], [-0.01, 1.11, 22.43], [0.06, 8.64, 23.88], [1.54, 3.26, 23.93], [1.53, 6.3, 7.29], [-0.0, 5.48, 7.05], [-0.0, 4.35, 8.52], [-4.62, 3.29, 8.56], [1.54, 6.52, 10.13], [-0.0, 5.43, 10.1], [-0.0, 4.35, 11.64], [-4.62, 3.27, 11.64], [1.54, 6.53, 13.18], [0.0, 5.44, 13.18], [0.0, 4.35, 14.72], [1.54, 7.61, 14.72], [1.54, 6.53, 16.26], [0.0, 5.44, 16.26], [0.0, 4.35, 17.79], [1.54, 7.61, 17.79], [1.53, 6.53, 19.33], [-0.0, 5.44, 19.34], [-0.0, 4.35, 20.88], [1.54, 7.61, 20.86], [1.52, 6.54, 22.44], [-0.0, 5.45, 22.44], [0.03, 4.26, 23.9], [-4.62, 3.28, 23.9], [-1.54, 1.95, 7.29], [3.07, 5.48, 7.05], [3.08, 4.35, 8.52], [-1.54, 3.29, 8.56], [-1.54, 2.17, 10.13], [3.07, 5.43, 10.1], [3.08, 4.35, 11.64], [-1.54, 3.27, 11.64], [-1.54, 2.18, 13.18], [3.08, 5.44, 13.18], [3.08, 4.35, 14.72], [-1.54, 3.26, 14.72], [-1.54, 2.18, 16.26], [3.08, 5.44, 16.26], [3.08, 4.35, 17.79], [-1.54, 3.26, 17.79], [-1.54, 2.18, 19.33], [3.08, 5.44, 19.33], [3.07, 4.34, 20.85], [-1.54, 3.26, 20.87], [-1.54, 2.17, 22.43], [3.07, 5.46, 22.4], [3.02, 4.17, 23.69], [-1.54, 3.3, 23.89], [-3.1, 3.15, 46.73], [1.95, 5.4, 45.46], [-4.18, 5.08, 45.54], [3.19, 2.96, 46.09], [-0.11, 0.92, 43.99], [-2.04, 3.07, 44.18], [-1.55, 7.42, 43.89], [-0.16, 5.2, 43.77], [3.01, 3.09, 41.77], [-4.73, 5.2, 41.68], [1.45, 5.19, 41.69], [-3.15, 2.95, 41.61], [-0.06, 5.13, 39.53], [-1.66, 7.37, 39.45], [-1.63, 3.02, 39.45], [-0.07, 0.91, 39.37], [-3.14, 3.09, 37.3], [1.42, 5.2, 37.22], [-4.7, 5.19, 37.22], [3.0, 2.95, 37.14], [-0.06, 0.78, 35.06], [-1.66, 3.02, 34.98], [-1.63, 7.37, 34.99], [-0.07, 5.26, 34.9], [3.01, 3.09, 32.83], [-4.73, 5.2, 32.75], [1.45, 5.19, 32.75], [-3.15, 2.95, 32.67], [-0.16, 5.19, 30.69], [4.38, 3.12, 30.41], [-1.61, 3.02, 30.54], [-0.04, 0.92, 30.41], [-3.18, 2.99, 28.43], [1.59, 4.99, 28.67], [-4.63, 5.15, 28.29], [3.08, 2.85, 28.0], [-0.24, 0.78, 26.35], [-1.95, 2.98, 26.05], [-1.45, 7.11, 25.9], [0.08, 5.15, 26.29]], "largest_force_eV_per_A": 0.018}, "notes_on_the_results": {"warnings": ["Alone, the slab of SiC has states deep in its gap, as a face that isn't fully reconstructed does. Its bare levels, the dipole and the work may therefore be far from a real surface's, and so may the line-up where the crystals hardly bond."]}, "run_times": ["structure search with the learned potential PET-MAD and D3 (136 atoms): 478 s on 16 vCPUs (AMD EPYC).", "r²SCAN+rVV10 potentials and edges of a bulk crystal in our DFT code, 2 runs (2 to 8 atoms): 6 to 8 s each on 16 vCPUs (AMD EPYC, Intel Xeon).", "HSE06 band edges of a bulk crystal in our DFT code, 2 runs (2 to 8 atoms): 8 to 13 s each on 16 vCPUs (AMD EPYC, Intel Xeon).", "r²SCAN+rVV10 relaxation of a slab in our DFT code, 3 runs (40 to 136 atoms): 27 to 218 s each on 16 vCPUs (AMD EPYC).", "r²SCAN+rVV10 single point of a slab in our DFT code, 3 runs (40 to 136 atoms): 44 to 215 s each on 16 vCPUs (AMD EPYC, Intel Xeon)."]}